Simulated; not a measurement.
{"property": "nucleation of a metal on a surface: a small cluster, flat against heaped", "metal": "Pt", "atoms": 2, "substrate": "monolayer h-BN", "series": ["Pt clusters on monolayer h-BN, by the number of atoms", "Clusters of 2 atoms on monolayer h-BN, by the metal", "Clusters of 2 Pt atoms, by the substrate"], "slab": "It's one free-standing layer. Its cell has 50 atoms.", "method": "Plane-wave PAW DFT, with a dipole correction, a 2×2 k-mesh and 0.03 eV of Gaussian smearing, from which the energies are extrapolated to none. r²SCAN+rVV10 (cutoff 570 eV) chose the structures. PBEsol (510 eV) and rev-vdW-DF2 (510 eV) relaxed those again wherever they give a value, with no wider search. Each of these has its own lattice constant. HSE06+D3(BJ) (510 eV) gives single points on r²SCAN+rVV10's structures. In the DFT code each final energy had a search for lower electronic states with collinear spins, which doesn't try every magnetic order. There is no spin–orbit, zero-point or thermal term, and no vibrations were calculated. The free atom is in each method's lowest state, which needn't be the real atom's.", "search": "The learned potentials PET-MAD-S v1.6.0 and PET-OMat-S v1.0.0 (with D3) and a third one relaxed 350 random, grown and altered starts, and any that split or came within 4.3 Å of its periodic image was dropped. r²SCAN+rVV10 at 450 eV on a 1×1 k-mesh shifted off Γ began to relax 15 of their low structures, and went on with 6, of which 3 had the full settings. A potential also chose some of the relaxations' steps, but every structure here ends on DFT's own forces (at most 0.06 eV/Å, or 0.08 in the other relaxed methods).", "definitions": "A cluster is heaped if an atom sits on top of others, or stands over 1.2 Å above one and clearly further from the slab, so an upright one counts. Any other is called flat, and can be tilted, puckered or even three-dimensional. Either may be a saddle. One under which a bond of the slab has parted counts apart, as reacted. Reactions, alloying and defects weren't searched for. But for their difference, the energies are of the lower of flat and heaped, and a positive binding is a gain.", "known_errors": "This method missed our own marks against measurements. In r²SCAN+rVV10, dimers' binding on metals had a median error of 47% (0.09 eV; always guessing the measured median gives 34%), too strong in 6 of 14, with the right sign in 10 of 11 changes over 0.1 eV. Lone atoms' binding, nearly all on metals, had a median error of 26% (0.53 eV; always guessing the measured median gives 15%), too strong in 21 of 26, with the right sign in 48 of 62 changes over 0.1 eV. Whether the flat cluster of six is the lower gave the observed wetting in 50 of 59 pairs, and wrongly said 'wets' in 9 and 'does not wet' in 0, while guessing that metals alone are wetted gets 50. No nitride, silica or passivated face was among these. A search of twice the effort from another seed, on 25 random pairs of this sort, ended over 0.1 eV lower for 8 of 129 structures and as much higher for 1 (by at most 1.2 eV, or 11% of that one's binding against free atoms). It found 6 forms that the first hadn't, and missed 3. With a denser mesh (and a metal one layer thicker) or a wider sheet, the binding per atom of 12 clusters of four against free atoms moved by at most 0.09 eV (2%). Heaped less flat moved by at most 0.11 eV (10% of its mean size), but for one case whose new search missed the lowest heap, by 2.0 eV.", "doubts": ["Some of these results are doubtful; see the notes after them."], "energies_eV": {"heaped less flat, for the whole cluster (positive if flat is lower)": {"r²SCAN+rVV10": -0.43, "PBEsol": -0.33, "rev-vdW-DF2": -0.48, "HSE06+D3(BJ)": -0.21}, "binding per atom, against lone adatoms": {"r²SCAN+rVV10": 0.81, "PBEsol": 0.64, "rev-vdW-DF2": 0.7, "HSE06+D3(BJ)": 0.59}, "binding of the last atom, against a lone adatom": {"r²SCAN+rVV10": 1.61, "PBEsol": 1.28, "rev-vdW-DF2": 1.4, "HSE06+D3(BJ)": 1.17}, "energy per atom over the bulk metal": {"r²SCAN+rVV10": 3.6, "PBEsol": 3.68, "rev-vdW-DF2": 3.4}, "binding per atom, against free atoms": {"r²SCAN+rVV10": 2.51, "PBEsol": 2.73, "rev-vdW-DF2": 2.51, "HSE06+D3(BJ)": 2.08}}, "agreement_on_the_sign": {"heaped less flat, for the whole cluster (positive if flat is lower)": "all 4 methods agree", "binding per atom, against lone adatoms": "all 4 methods agree"}, "structures_in_r²SCAN+rVV10": {"surface_cell_ang": [[12.5, 0.0], [6.25, 10.82]], "flat": {"shape": "a line", "raised_atoms": 0, "distances_between_neighbours_ang": [2.5], "each_atom's_nearest_in_the_slab_ang": ["N 2.21, B 2.43", "N 2.20, B 2.44"], "heights_over_the_clean_slab's_highest_atom_but_H_ang": [2.26, 2.26], "largest_move_of_a_slab_atom_but_H_ang": 0.15, "bader_charge_e": -0.13, "atoms'_Hirshfeld_moments_muB": [0.9, 0.9], "moment_of_the_cell_muB": 2.0, "highest_filled_and_lowest_empty_level_on_the_mesh_from_the_vacuum_eV": [-5.15, -3.76], "binding_within_the_cluster_lifted_off_and_frozen_eV": 3.36, "binding_of_that_frozen_cluster_to_the_slab_eV": 1.24, "distance_to_its_periodic_image_ang": 10.0, "atoms_from_its_middle_ang": ["Pt -0.64 1.07 0.00", "Pt 0.64 -1.07 0.00"], "nearest_slab_atoms_ang": ["N 0.87 -0.96 -2.19", "N -0.38 1.22 -2.19", "B -1.66 0.47 -2.11", "B -0.41 -1.70 -2.12", "B 0.89 0.50 -2.17", "B -0.38 2.68 -2.21", "B 2.14 -1.69 -2.21", "N -2.90 1.21 -2.24", "N -1.65 -0.97 -2.23", "N -0.39 -3.14 -2.24", "N -1.64 3.38 -2.22", "N 2.11 -3.13 -2.23"]}, "heaped": {"shape": "a line", "raised_atoms": 1, "distances_between_neighbours_ang": [2.32], "each_atom's_nearest_in_the_slab_ang": ["N 4.43", "N 2.17"], "heights_over_the_clean_slab's_highest_atom_but_H_ang": [4.48, 2.29], "largest_move_of_a_slab_atom_but_H_ang": 0.12, "bader_charge_e": -0.1, "atoms'_Hirshfeld_moments_muB": [1.2, 0.7], "moment_of_the_cell_muB": 2.0, "highest_filled_and_lowest_empty_level_on_the_mesh_from_the_vacuum_eV": [-5.5, -4.55], "binding_within_the_cluster_lifted_off_and_frozen_eV": 3.7, "binding_of_that_frozen_cluster_to_the_slab_eV": 1.32, "distance_to_its_periodic_image_ang": 12.0, "atoms_from_its_middle_ang": ["Pt -0.02 -0.38 1.09", "Pt 0.02 0.38 -1.09"], "nearest_slab_atoms_ang": ["N 0.04 0.43 -3.26", "B -1.24 -0.31 -3.28", "B 1.31 -0.31 -3.29", "B 0.04 1.90 -3.34", "N -1.21 -1.74 -3.37", "N 1.29 -1.74 -3.37", "N -2.47 0.43 -3.36", "N 2.54 0.43 -3.36"]}}, "states_in_HSE06+D3(BJ)": {"flat": {"moment_of_the_cell_muB": 2.0, "highest_filled_and_lowest_empty_level_on_the_mesh_from_the_vacuum_eV": [-5.43, -3.26]}, "heaped": {"moment_of_the_cell_muB": 2.0, "highest_filled_and_lowest_empty_level_on_the_mesh_from_the_vacuum_eV": [-5.9, -4.0]}, "clean slab": {"band_edges_from_the_vacuum_on_a_3x3_mesh_through_Gamma_eV": [-6.57, -0.9]}, "D3's_part_of_heaped_less_flat_which_can_jump_with_coordination_eV": 0.21}, "lone_adatom": {"binding_against_the_free_atom_eV": {"r²SCAN+rVV10": 1.71, "PBEsol": 2.1, "rev-vdW-DF2": 1.81, "HSE06+D3(BJ)": 1.49}, "in_r²SCAN+rVV10": {"each_atom's_nearest_in_the_slab_ang": ["N 2.00"], "heights_over_the_clean_slab's_highest_atom_but_H_ang": [2.13], "largest_move_of_a_slab_atom_but_H_ang": 0.16, "bader_charge_e": -0.1, "atoms'_Hirshfeld_moments_muB": [0.0], "moment_of_the_cell_muB": 0.0, "highest_filled_and_lowest_empty_level_on_the_mesh_from_the_vacuum_eV": [-5.32, -3.24]}}, "free_atom's_unpaired_electrons": {"r²SCAN+rVV10": 2.0, "PBEsol": 2.0, "rev-vdW-DF2": 2.0, "HSE06+D3(BJ)": 2.0}, "bulk_metal_cohesive_energy_eV": {"r²SCAN+rVV10": 6.11, "PBEsol": 6.41, "rev-vdW-DF2": 5.9}, "clean_slab_in_r²SCAN+rVV10": {"band_edges_from_the_vacuum_on_a_3x3_mesh_through_Gamma_eV": [-6.04, -0.84]}, "notes_on_the_results": {"doubts": ["The program questioned the state or energy of the free atom in PBEsol (fractionally_occupied_shell) and the free atom in rev-vdW-DF2 (fractionally_occupied_shell)."]}, "run_times": ["relaxations with a learned potential, and not DFT, 4 runs (51 to 52 atoms): 1 to 7 s each on one shared H100.", "search for a cluster's structures on the learned potential PET-MAD-S v1.6.0, 2 runs (51 to 52 atoms): 62 to 150 s each on 8 vCPUs (Intel Xeon).", "search for a cluster's structures on the learned potential PET-OMat-S v1.0.0, 2 runs (51 to 52 atoms): 79 to 197 s each on 8 vCPUs (Intel Xeon).", "r²SCAN+rVV10 points of a first look at a cluster, in the DFT code, 5 runs (51 to 52 atoms): 47 to 155 s each on 8 vCPUs (AMD EPYC, Intel Xeon).", "r²SCAN+rVV10 points of a first look at a cluster (first steps chosen on PET-MAD-S v1.6.0, corrected to them), in the DFT code, 6 runs (51 to 52 atoms): 70 to 212 s each on 8 vCPUs (AMD EPYC, Intel Xeon).", "r²SCAN+rVV10 points of a first look at a cluster (first steps chosen on PET-OMat-S v1.0.0, corrected to them), in the DFT code, 9 runs (51 to 52 atoms): 53 to 197 s each on 8 vCPUs (AMD EPYC, Intel Xeon).", "r²SCAN+rVV10 points that relax a cluster (first steps chosen on PET-MAD-S v1.6.0, corrected to them), in the DFT code, 5 runs (51 to 52 atoms): 53 to 335 s each on 8 vCPUs (AMD EPYC, Intel Xeon).", "r²SCAN+rVV10 points that relax a cluster, in the DFT code, 3 runs (51 to 52 atoms): 33 to 70 s each on 8 vCPUs (AMD EPYC 9755, Intel Xeon).", "r²SCAN+rVV10 points that relax a cluster, with the search for lower states, in the DFT code, 3 runs (51 to 52 atoms): 108 to 452 s each on 16 vCPUs (AMD EPYC, Intel Xeon).", "r²SCAN+rVV10 points that relax a cluster, with the search for lower states (first steps chosen on PET-MAD-S v1.6.0, corrected to them), in the DFT code, 2 runs (51 to 52 atoms): 356 to 511 s each on 16 vCPUs (Intel Xeon).", "PBEsol points that relax a cluster, with the search for lower states, in the DFT code, 3 runs (51 to 52 atoms): 73 to 237 s each on 16 vCPUs (Intel Xeon).", "rev-vdW-DF2 points that relax a cluster, with the search for lower states, in the DFT code, 3 runs (51 to 52 atoms): 36 to 227 s each on 16 vCPUs (AMD EPYC).", "HSE06+D3(BJ) single point of a cluster on its slab, with the search for lower states, in the DFT code, 3 runs (51 to 52 atoms): 237 to 3,443 s each on 32 vCPUs (AMD EPYC, AMD EPYC 9755, Intel Xeon).", "r²SCAN+rVV10 single points of a cluster lifted off its slab, with the search for lower states, in the DFT code, 2 runs (2 atoms): 105 to 150 s each on 8 vCPUs (Intel Xeon).", "r²SCAN+rVV10 scan of a sheet's lattice constant in the DFT code (2 atoms): 7 s on 8 vCPUs (AMD EPYC).", "r²SCAN+rVV10 relaxation of a clean slab (50 atoms): 45 s on 16 vCPUs (AMD EPYC).", "test of whether clusters break a slab's bonds, on the learned potential PET-MAD-S v1.6.0 (54 atoms): 113 s on 4 vCPUs (AMD EPYC).", "test of whether clusters break a slab's bonds, on the learned potential PET-OMat-S v1.0.0 (54 atoms): 74 s on 4 vCPUs (AMD EPYC).", "drawing of a cluster's random starts, 14 runs (51 to 56 atoms): 2 to 3 s each on 4 vCPUs (AMD EPYC, Intel Xeon).", "r²SCAN+rVV10 points that relax a cluster (first steps chosen on PET-OMat-S v1.0.0, corrected to them), in the DFT code, 2 runs (51 atoms): 52 to 58 s each on 8 vCPUs (AMD EPYC).", "PBEsol scan of a sheet's lattice constant in the DFT code (2 atoms): 7 s on 8 vCPUs (AMD EPYC).", "PBEsol relaxation of a clean slab, 2 runs (50 atoms): 6 to 28 s each on 16 vCPUs (AMD EPYC).", "rev-vdW-DF2 scan of a sheet's lattice constant in the DFT code (2 atoms): 8 s on 8 vCPUs (AMD EPYC).", "rev-vdW-DF2 relaxation of a clean slab, 2 runs (50 atoms): 8 to 46 s each on 16 vCPUs (AMD EPYC).", "r²SCAN+rVV10 single point of a clean slab, with the search for lower states, in the DFT code (50 atoms): 37 s on 16 vCPUs (AMD EPYC).", "r²SCAN+rVV10 states of a free atom in the DFT code (1 atoms): 323 s on 8 vCPUs (AMD EPYC).", "r²SCAN+rVV10 relaxation of a bulk metal in the DFT code (1 atoms): 10 s on 8 vCPUs (AMD EPYC).", "r²SCAN+rVV10 single point of a clean slab, for its band edges, in the DFT code (50 atoms): 10 s on one H200.", "PBEsol single point of a clean slab, with the search for lower states, in the DFT code (50 atoms): 32 s on 16 vCPUs (AMD EPYC).", "PBEsol states of a free atom in the DFT code (1 atoms): 22 s on 8 vCPUs (AMD EPYC).", "PBEsol relaxation of a bulk metal in the DFT code (1 atoms): 7 s on 8 vCPUs (AMD EPYC).", "rev-vdW-DF2 single point of a clean slab, with the search for lower states, in the DFT code (50 atoms): 36 s on 16 vCPUs (AMD EPYC).", "rev-vdW-DF2 states of a free atom in the DFT code (1 atoms): 52 s on 8 vCPUs (AMD EPYC).", "rev-vdW-DF2 relaxation of a bulk metal in the DFT code (1 atoms): 14 s on 8 vCPUs (AMD EPYC).", "HSE06+D3(BJ) single point of a clean slab, with the search for lower states, in the DFT code (50 atoms): 21 s on one H100.", "HSE06+D3(BJ) states of a free atom in the DFT code (1 atoms): 70 s on 8 vCPUs (AMD EPYC).", "HSE06+D3(BJ) single point of a clean slab, for its band edges, in the DFT code (50 atoms): 11 s on one H200."]}